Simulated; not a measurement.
{"material": "Fm-3m LiBr(110) on Pmc2₁ AlGaN₂(100) [wurtzite (11-20)]", "family": "junctions of semiconductors and insulators", "design": {"substrate": "AlGaN2", "film": "LiBr", "fit": 1}, "method": "One abrupt interface between two stoichiometric slabs in vacuum, at 0 K, with the film strained to the substrate. Indices are on the axes of each space group's standard setting. Each crystal was relaxed beforehand in r²SCAN+rVV10 in VASP. The learned potential PET-MAD ranked its faces and endings, and with D3 chose the arrangement, and but for magnetic metals and some other magnets set the film's thinning and inner displacements and each slab's far face, which DFT holds as they are. r²SCAN+rVV10 in our DFT code (PAW, 480 eV, dipole correction) relaxed up to 6 Å on each side of the interface, and the same atoms of each slab alone, for up to three pairs of endings. The values are those of the pair with the highest work of separation less the cost of its two cuts, which is the potential's less what the bare slabs gain in DFT. Band edges are those of the unstrained bulk crystals in HSE06, plus any spin–orbit shift from r²SCAN in VASP, lined up by the atoms' potentials in each slab's middle, and followed to the interface along any field there.", "check_against_measurements": {"summary": "The valence offsets were compared with published measurements on 103 pairs, whatever face was measured, and the conduction offsets on 40, many of them derived from measured gaps. They were 0.91 and 0.93 eV off (root mean square). Half of the valence offsets were within 0.38 eV, but 19 missed by over 1 eV, and the worst by 3.9 eV. Sorted afterwards, those with a face that is said to be made neutral by a partly filled plane, or with a warning of a field, did no better than predicting no change, and those with a gap of over 6 eV were about 1.2 eV off. The work and the dipole are unchecked. About a fifth of the library was added after this comparison: most of its magnets, ordered alloys and semimetals, every crystal of over 24 atoms, and those with Pr, Nd or a noble gas.", "properties": {"valence offset": {"bar": "missed, with a mean error in a change of 0.92 eV, against a bar of 0.35 and 1.76 for predicting no change", "least_change_taken_as_resolved": "0.95 eV"}, "conduction offset": {"bar": "missed, with a mean error in a change of 0.70 eV, against a bar of 0.35 and 1.42 for predicting no change", "least_change_taken_as_resolved": "0.95 eV"}}}, "known_limit": "Our DFT code often warns that a k-mesh, which is shifted off Γ, lacks the crystal's symmetry. For 107 bulk crystals with that warning, the HSE06 gaps were within 0.1 eV of VASP's. Its effect on the slabs is untested.", "warnings": ["Under this face, AlGaN₂'s ordered cell has planes with unlike shares of Ga and Al, where a random alloy's are alike. So its bare levels and the values belong to this ordering and ending, and needn't be the alloy's.", "AlGaN₂ is a small ordered cell, which stands for a crystal whose mixed atoms are usually disordered. Its gap and band edges may differ from a random one's by a few tenths of an eV.", "Nothing tests how far the two crystals would react in time, or whether this interface could be grown. Other faces, endings or oxygen contents can give very different values."], "caution": "Some of these results are doubtful; see the notes after them.", "substrate": {"formula": "AlGaN2", "space_group": "Pmc2_1", "lattice_lengths_A": [3.141, 5.435, 5.088], "face": "(100)", "cells_in_the_ending": 1, "outer_planes_before_relaxing": "Al₂N₂, Ga₂N₂ at 1.6 Å", "on_the_relaxed_bare_face": "each element's outermost atom lies at a depth of 0.0 Å for N, 0.2 Å for Al and 1.5 Å for Ga", "hse06_gap_eV": 4.39, "r2scan_rvv10_gap_without_spin_orbit_coupling_eV": 3.55, "spin_orbit_coupling_included": true, "bare_ionisation_energy_eV": 6.69, "bare_electron_affinity_eV": 2.3}, "film": {"formula": "LiBr", "space_group": "Fm-3m", "lattice_lengths_A": [5.442, 5.442, 5.442], "face": "(110)", "cells_in_the_ending": 1, "outer_planes_before_relaxing": "LiBr, LiBr at 1.9 Å", "on_the_relaxed_bare_face": "each element's outermost atom lies at a depth of 0.0 Å for Br and 0.4 Å for Li", "note": "The lattice lengths are the unstrained crystal's, and the bare levels the strained film's.", "hse06_gap_eV": 6.13, "r2scan_rvv10_gap_without_spin_orbit_coupling_eV": 5.91, "spin_orbit_coupling_included": true, "bare_ionisation_energy_eV": 7.2, "bare_electron_affinity_eV": 1.07}, "fit": "4 cells of LiBr(110) on 3 of AlGaN₂(100), with [001] along [010], in 83.0 Å² and 224 atoms; the film is strained by −0.1% and −0.8% in the plane and +0.4% along its normal", "values": {"valence_offset_eV": -1.04, "conduction_offset_eV": 0.7, "work_of_separation_J_per_m2": 0.87, "shortest_distance_across_A": 1.91, "interface_dipole_eV": -0.53, "alignment": "straddling (type I), with the lower conduction edge in AlGaN₂ and the higher valence edge in AlGaN₂"}, "standard_errors": {}, "definitions": {"valence_offset_eV": "The film's valence edge less the substrate's.", "conduction_offset_eV": "The film's conduction edge less the substrate's.", "work_of_separation_J_per_m2": "The energy to part the interface into two relaxed slabs, with the film still strained.", "shortest_distance_across_A": "The shortest distance between an atom of the substrate and one of the film.", "interface_dipole_eV": "How far joining raises the film's levels against the substrate's, from where a common vacuum level puts them."}, "search": ["the learned potential PET-MAD, with D3's dispersion, relaxed 32 placings of 2 pairs of endings, and has a work of separation of 0.96 J/m² for this one", "AlGaN₂ ends, before relaxing and in one cell of its face, in Al₂N₂, Ga₂N₂ at 1.6 Å", "LiBr ends, before relaxing and in one cell of its face, in LiBr, LiBr at 1.9 Å", "AlGaN₂'s indices are on its ordered cell's axes, and its (100) is the (11-20) face of its parent wurtzite"], "other_endings": ["in the same DFT with AlGaN₂ ending in Ga₂N₂, Al₂N₂ at 1.6 Å, which ranks 0.11 J/m² behind: valence offset −0.37 eV, conduction offset +1.37 eV, dipole −0.14 eV and work of separation 0.77 J/m², with a bare ionisation energy of 6.97 eV for AlGaN₂ and Li–N nearest across (its joined cell's furthest atom, of Li, moved 2.70 Å; less sure, for a rearranged joined cell and a rearranged bare slab)"], "bonding": "shortest distance across 1.91 Å (Li–N, the film's atom first); contacts within 1.17 times their covalent radii and 0.7 Å of both atoms' shortest: Li–N 4.8 per nm² at 1.91–2.03 Å, Br–Al 4.8 per nm² at 2.42–2.57 Å", "structure": {"cell_A": [[0.0, 5.435, 0.0], [-15.263, 0.0, 0.0], [0.0, 0.0, 50.4]], "symbols": "Ga Ga N N Al Al N N Ga Ga N N Al Al N N Ga Ga N N Al Al N N Ga Ga N N Al Al N N Ga Ga N N Al Al N N Ga Ga N N Al Al N N Ga Ga N N Al Al N N Ga Ga N N Al Al N N Ga Ga N N Al Al N N Ga Ga N N Al Al N N Ga Ga N N Al Al N N Ga Ga N N Al Al N N Ga Ga N N Al Al N N Ga Ga N N Al Al N N Ga Ga N N Al Al N N Ga Ga N N Al Al N N Ga Ga N N Al Al N N Ga Ga N N Al Al N N Li Br Li Br Li Br Li Br Li Br Li Br Li Br Li Br Li Br Li Br Li Br Li Br Li Br Li Br Li Br Li Br Li Br Li Br Li Br Li Br Li Br Li Br Li Br Li Br Li Br Li Br Li Br Li Br Li Br Li Br Li Br Li Br Li Br Li Br Li Br Li Br Li Br Li Br Li Br Li Br", "substrate_atoms": 144, "positions_from_the_learned_potential_A": [[-5.21, 4.7, 6.87], [-7.75, 0.74, 6.87], [-7.02, 4.48, 6.69], [-9.56, 0.95, 6.69], [-7.63, 3.6, 8.19], [-5.08, 1.84, 8.2], [-9.52, 3.59, 8.22], [-6.97, 1.85, 8.22], [-5.09, 4.53, 9.82], [-7.63, 0.91, 9.82], [-7.05, 4.48, 9.8], [-9.6, 0.95, 9.8], [-7.63, 3.62, 11.37], [-5.09, 1.82, 11.37], [-9.53, 3.58, 11.37], [-6.98, 1.85, 11.37], [-5.09, 4.52, 12.94], [-7.63, 0.92, 12.94], [-7.05, 4.49, 12.94], [-9.6, 0.94, 12.94], [-7.63, 3.62, 14.51], [-5.09, 1.82, 14.51], [-9.52, 3.58, 14.51], [-6.98, 1.85, 14.51], [-5.09, 4.52, 16.08], [-7.63, 0.92, 16.08], [-7.05, 4.49, 16.08], [-9.6, 0.94, 16.08], [-7.63, 3.62, 17.65], [-5.09, 1.82, 17.65], [-9.52, 3.58, 17.65], [-6.98, 1.85, 17.65], [-5.08, 4.52, 19.23], [-7.63, 0.92, 19.22], [-7.04, 4.5, 19.2], [-9.59, 0.94, 19.22], [-7.62, 3.62, 20.75], [-5.09, 1.82, 20.8], [-9.52, 3.59, 20.8], [-6.98, 1.85, 20.78], [-5.07, 4.53, 22.43], [-7.61, 0.92, 22.39], [-7.02, 4.52, 22.33], [-9.57, 0.94, 22.36], [-7.71, 3.45, 23.64], [-5.13, 1.91, 23.87], [-9.47, 3.61, 23.94], [-6.93, 1.88, 23.88], [-0.12, 4.7, 6.87], [-2.66, 0.74, 6.87], [-1.93, 4.48, 6.69], [-4.47, 0.95, 6.69], [-2.54, 3.6, 8.19], [-15.26, 1.84, 8.2], [-4.43, 3.59, 8.22], [-1.88, 1.85, 8.22], [-0.0, 4.53, 9.82], [-2.55, 0.91, 9.82], [-1.97, 4.48, 9.8], [-4.51, 0.95, 9.8], [-2.55, 3.62, 11.37], [-0.0, 1.82, 11.37], [-4.44, 3.58, 11.37], [-1.89, 1.85, 11.37], [-0.0, 4.52, 12.94], [-2.55, 0.92, 12.94], [-1.96, 4.49, 12.94], [-4.51, 0.94, 12.94], [-2.54, 3.62, 14.51], [-0.0, 1.82, 14.51], [-4.43, 3.58, 14.51], [-1.89, 1.85, 14.51], [-0.0, 4.52, 16.08], [-2.55, 0.92, 16.08], [-1.96, 4.49, 16.08], [-4.51, 0.94, 16.08], [-2.54, 3.62, 17.65], [-0.0, 1.82, 17.65], [-4.43, 3.58, 17.65], [-1.89, 1.85, 17.65], [-15.26, 4.52, 19.22], [-2.54, 0.92, 19.22], [-1.96, 4.5, 19.21], [-4.5, 0.94, 19.22], [-2.54, 3.62, 20.75], [-15.26, 1.81, 20.78], [-4.43, 3.59, 20.81], [-1.89, 1.85, 20.78], [-15.26, 4.52, 22.41], [-2.55, 0.91, 22.38], [-1.96, 4.51, 22.33], [-4.5, 0.94, 22.38], [-2.66, 3.45, 23.66], [-0.1, 1.92, 23.8], [-4.42, 3.61, 23.99], [-1.89, 1.87, 23.87], [-10.3, 4.7, 6.87], [-12.84, 0.74, 6.87], [-12.1, 4.48, 6.69], [-14.65, 0.95, 6.69], [-12.72, 3.6, 8.19], [-10.17, 1.84, 8.2], [-14.61, 3.59, 8.22], [-12.06, 1.85, 8.22], [-10.18, 4.53, 9.82], [-12.72, 0.91, 9.82], [-12.14, 4.48, 9.8], [-14.68, 0.95, 9.8], [-12.72, 3.62, 11.37], [-10.18, 1.82, 11.37], [-14.61, 3.58, 11.37], [-12.07, 1.85, 11.37], [-10.18, 4.52, 12.94], [-12.72, 0.92, 12.94], [-12.14, 4.49, 12.94], [-14.68, 0.94, 12.94], [-12.72, 3.62, 14.51], [-10.18, 1.82, 14.51], [-14.61, 3.58, 14.51], [-12.06, 1.85, 14.51], [-10.18, 4.52, 16.08], [-12.72, 0.92, 16.08], [-12.14, 4.49, 16.08], [-14.68, 0.94, 16.08], [-12.72, 3.62, 17.65], [-10.18, 1.82, 17.65], [-14.61, 3.58, 17.65], [-12.06, 1.85, 17.65], [-10.17, 4.52, 19.22], [-12.72, 0.91, 19.22], [-12.13, 4.49, 19.21], [-14.67, 0.94, 19.22], [-12.72, 3.62, 20.77], [-10.17, 1.82, 20.78], [-14.61, 3.59, 20.8], [-12.06, 1.85, 20.78], [-10.17, 4.54, 22.41], [-12.71, 0.9, 22.38], [-12.12, 4.5, 22.34], [-14.67, 0.93, 22.37], [-12.8, 3.51, 23.77], [-10.21, 1.93, 23.81], [-14.62, 3.58, 23.93], [-12.03, 1.86, 23.88], [-10.23, 1.11, 43.34], [-10.22, 3.82, 43.71], [-8.31, 3.83, 41.93], [-8.32, 1.11, 41.7], [-10.23, 1.11, 39.73], [-10.23, 3.82, 39.82], [-8.33, 3.83, 37.9], [-8.33, 1.11, 37.9], [-10.23, 1.11, 35.97], [-10.23, 3.83, 35.97], [-8.33, 3.83, 34.04], [-8.33, 1.11, 34.04], [-10.23, 1.11, 32.11], [-10.23, 3.83, 32.11], [-8.22, 3.83, 30.18], [-8.19, 1.11, 30.16], [-10.13, 1.08, 28.6], [-10.12, 3.83, 28.53], [-9.66, 4.03, 25.88], [-9.42, 1.14, 26.08], [-14.05, 1.11, 43.34], [-14.04, 3.82, 43.71], [-12.13, 3.83, 41.93], [-12.14, 1.11, 41.7], [-14.05, 1.11, 39.73], [-14.05, 3.82, 39.82], [-12.14, 3.83, 37.9], [-12.14, 1.11, 37.9], [-14.05, 1.11, 35.97], [-14.05, 3.83, 35.97], [-12.14, 3.83, 34.04], [-12.14, 1.11, 34.04], [-14.05, 1.11, 32.11], [-14.05, 3.83, 32.11], [-12.14, 3.82, 30.23], [-12.13, 1.11, 30.19], [-14.15, 0.99, 28.69], [-14.18, 3.8, 28.54], [-12.39, 1.3, 25.66], [-12.15, 4.3, 25.94], [-2.6, 1.11, 43.34], [-2.59, 3.82, 43.71], [-0.68, 3.83, 41.93], [-0.69, 1.11, 41.7], [-2.6, 1.11, 39.73], [-2.6, 3.82, 39.82], [-0.69, 3.83, 37.9], [-0.69, 1.11, 37.9], [-2.6, 1.11, 35.97], [-2.6, 3.83, 35.97], [-0.69, 3.83, 34.04], [-0.69, 1.11, 34.04], [-2.6, 1.11, 32.11], [-2.6, 3.83, 32.11], [-0.8, 3.82, 30.21], [-0.84, 1.1, 30.17], [-2.65, 1.16, 28.15], [-2.59, 3.84, 27.9], [-14.81, 3.99, 25.89], [-14.95, 1.12, 26.17], [-6.41, 1.11, 43.34], [-6.41, 3.82, 43.71], [-4.5, 3.83, 41.93], [-4.51, 1.11, 41.7], [-6.42, 1.11, 39.73], [-6.42, 3.82, 39.82], [-4.51, 3.83, 37.9], [-4.51, 1.11, 37.9], [-6.42, 1.11, 35.97], [-6.42, 3.83, 35.97], [-4.51, 3.83, 34.04], [-4.51, 1.11, 34.04], [-6.42, 1.11, 32.11], [-6.42, 3.83, 32.11], [-4.54, 3.84, 29.91], [-4.51, 1.12, 30.02], [-6.35, 1.14, 28.15], [-6.47, 3.83, 27.93], [-4.6, 3.95, 25.99], [-4.53, 1.05, 26.14]], "relaxed_positions_A": [[-5.21, 4.7, 6.87], [-7.75, 0.74, 6.87], [-7.02, 4.48, 6.69], [-9.56, 0.95, 6.69], [-7.63, 3.6, 8.19], [-5.08, 1.84, 8.2], [-9.52, 3.59, 8.22], [-6.97, 1.85, 8.22], [-5.09, 4.53, 9.82], [-7.63, 0.91, 9.82], [-7.05, 4.48, 9.8], [-9.6, 0.95, 9.8], [-7.63, 3.62, 11.37], [-5.09, 1.82, 11.37], [-9.53, 3.58, 11.37], [-6.98, 1.85, 11.37], [-5.09, 4.52, 12.94], [-7.63, 0.92, 12.94], [-7.05, 4.49, 12.94], [-9.6, 0.94, 12.94], [-7.63, 3.62, 14.51], [-5.09, 1.82, 14.51], [-9.52, 3.58, 14.51], [-6.98, 1.85, 14.51], [-5.09, 4.52, 16.08], [-7.63, 0.92, 16.08], [-7.05, 4.49, 16.08], [-9.6, 0.94, 16.08], [-7.63, 3.62, 17.65], [-5.09, 1.82, 17.65], [-9.52, 3.58, 17.65], [-6.98, 1.85, 17.65], [-5.08, 4.52, 19.23], [-7.63, 0.92, 19.22], [-7.04, 4.5, 19.21], [-9.59, 0.94, 19.22], [-7.62, 3.62, 20.75], [-5.09, 1.82, 20.8], [-9.52, 3.59, 20.81], [-6.98, 1.85, 20.78], [-5.07, 4.53, 22.43], [-7.61, 0.91, 22.4], [-7.02, 4.51, 22.33], [-9.57, 0.95, 22.37], [-7.7, 3.44, 23.65], [-5.13, 1.91, 23.87], [-9.46, 3.61, 23.95], [-6.93, 1.86, 23.89], [-0.12, 4.7, 6.87], [-2.66, 0.74, 6.87], [-1.93, 4.48, 6.69], [-4.47, 0.95, 6.69], [-2.54, 3.6, 8.19], [-15.26, 1.84, 8.2], [-4.43, 3.59, 8.22], [-1.88, 1.85, 8.22], [-0.0, 4.53, 9.82], [-2.55, 0.91, 9.82], [-1.97, 4.48, 9.8], [-4.51, 0.95, 9.8], [-2.55, 3.62, 11.37], [-0.0, 1.82, 11.37], [-4.44, 3.58, 11.37], [-1.89, 1.85, 11.37], [-0.0, 4.52, 12.94], [-2.55, 0.92, 12.94], [-1.96, 4.49, 12.94], [-4.51, 0.94, 12.94], [-2.54, 3.62, 14.51], [-0.0, 1.82, 14.51], [-4.43, 3.58, 14.51], [-1.89, 1.85, 14.51], [-0.0, 4.52, 16.08], [-2.55, 0.92, 16.08], [-1.96, 4.49, 16.08], [-4.51, 0.94, 16.08], [-2.54, 3.62, 17.65], [-0.0, 1.82, 17.65], [-4.43, 3.58, 17.65], [-1.89, 1.85, 17.65], [-15.26, 4.52, 19.23], [-2.55, 0.92, 19.22], [-1.96, 4.5, 19.21], [-4.5, 0.94, 19.23], [-2.54, 3.61, 20.76], [-15.26, 1.81, 20.79], [-4.43, 3.59, 20.82], [-1.89, 1.84, 20.78], [-15.26, 4.52, 22.41], [-2.55, 0.91, 22.39], [-1.96, 4.5, 22.34], [-4.5, 0.95, 22.39], [-2.65, 3.44, 23.67], [-0.1, 1.93, 23.8], [-4.42, 3.61, 24.01], [-1.89, 1.86, 23.89], [-10.3, 4.7, 6.87], [-12.84, 0.74, 6.87], [-12.1, 4.48, 6.69], [-14.65, 0.95, 6.69], [-12.72, 3.6, 8.19], [-10.17, 1.84, 8.2], [-14.61, 3.59, 8.22], [-12.06, 1.85, 8.22], [-10.18, 4.53, 9.82], [-12.72, 0.91, 9.82], [-12.14, 4.48, 9.8], [-14.68, 0.95, 9.8], [-12.72, 3.62, 11.37], [-10.18, 1.82, 11.37], [-14.61, 3.58, 11.37], [-12.07, 1.85, 11.37], [-10.18, 4.52, 12.94], [-12.72, 0.92, 12.94], [-12.14, 4.49, 12.94], [-14.68, 0.94, 12.94], [-12.72, 3.62, 14.51], [-10.18, 1.82, 14.51], [-14.61, 3.58, 14.51], [-12.06, 1.85, 14.51], [-10.18, 4.52, 16.08], [-12.72, 0.92, 16.08], [-12.14, 4.49, 16.08], [-14.68, 0.94, 16.08], [-12.72, 3.62, 17.65], [-10.18, 1.82, 17.65], [-14.61, 3.58, 17.65], [-12.06, 1.85, 17.65], [-10.17, 4.52, 19.23], [-12.72, 0.91, 19.22], [-12.13, 4.5, 19.21], [-14.68, 0.94, 19.22], [-12.72, 3.61, 20.77], [-10.17, 1.82, 20.79], [-14.61, 3.59, 20.8], [-12.06, 1.84, 20.79], [-10.17, 4.54, 22.41], [-12.71, 0.9, 22.39], [-12.12, 4.49, 22.34], [-14.67, 0.93, 22.38], [-12.79, 3.5, 23.77], [-10.21, 1.93, 23.82], [-14.61, 3.58, 23.94], [-12.03, 1.85, 23.89], [-10.25, 1.11, 43.42], [-10.24, 3.82, 43.79], [-8.33, 3.83, 42.0], [-8.34, 1.11, 41.78], [-10.25, 1.11, 39.81], [-10.25, 3.82, 39.89], [-8.34, 3.83, 37.98], [-8.34, 1.11, 37.98], [-10.25, 1.11, 36.05], [-10.25, 3.83, 36.05], [-8.34, 3.83, 34.11], [-8.34, 1.11, 34.11], [-10.25, 1.11, 32.18], [-10.25, 3.83, 32.18], [-8.22, 3.83, 30.22], [-8.21, 1.11, 30.22], [-10.14, 1.11, 28.63], [-10.13, 3.83, 28.57], [-9.68, 4.04, 25.88], [-9.42, 1.15, 26.13], [-14.07, 1.11, 43.42], [-14.06, 3.82, 43.79], [-12.15, 3.83, 42.0], [-12.16, 1.11, 41.78], [-14.07, 1.11, 39.81], [-14.07, 3.82, 39.89], [-12.16, 3.83, 37.98], [-12.16, 1.11, 37.98], [-14.07, 1.11, 36.05], [-14.07, 3.83, 36.05], [-12.16, 3.83, 34.11], [-12.16, 1.11, 34.11], [-14.07, 1.11, 32.18], [-14.07, 3.83, 32.18], [-12.15, 3.82, 30.24], [-12.15, 1.11, 30.23], [-14.18, 1.06, 28.71], [-14.2, 3.81, 28.59], [-12.38, 1.3, 25.68], [-12.16, 4.29, 25.97], [-2.62, 1.11, 43.42], [-2.61, 3.82, 43.79], [-0.7, 3.83, 42.0], [-0.71, 1.11, 41.78], [-2.62, 1.11, 39.81], [-2.62, 3.82, 39.89], [-0.71, 3.83, 37.98], [-0.71, 1.11, 37.98], [-2.62, 1.11, 36.05], [-2.62, 3.83, 36.05], [-0.71, 3.83, 34.11], [-0.71, 1.11, 34.11], [-2.62, 1.11, 32.18], [-2.62, 3.83, 32.18], [-0.85, 3.82, 30.23], [-0.86, 1.1, 30.24], [-2.67, 1.15, 28.18], [-2.6, 3.84, 27.98], [-14.78, 4.01, 25.9], [-14.96, 1.13, 26.21], [-6.43, 1.11, 43.42], [-6.43, 3.82, 43.79], [-4.52, 3.83, 42.0], [-4.53, 1.11, 41.78], [-6.44, 1.11, 39.81], [-6.44, 3.82, 39.89], [-4.53, 3.83, 37.98], [-4.53, 1.11, 37.98], [-6.44, 1.11, 36.05], [-6.44, 3.83, 36.05], [-4.53, 3.83, 34.11], [-4.53, 1.11, 34.11], [-6.44, 1.11, 32.18], [-6.44, 3.83, 32.18], [-4.53, 3.84, 29.89], [-4.52, 1.12, 30.09], [-6.36, 1.14, 28.18], [-6.47, 3.83, 28.01], [-4.61, 3.94, 26.0], [-4.54, 1.06, 26.18]], "largest_force_eV_per_A": 0.069}, "notes_on_the_results": {"warnings": ["The joined cell has rearranged, moving an atom of Li in LiBr by 2.6 Å, and another search could end elsewhere.", "Alone, the slab of LiBr has rearranged, moving an atom of Li by 3.9 Å. Its bare levels are that slab's, and the work is measured against it."]}, "run_times": ["structure search with the learned potential PET-MAD and D3 (224 atoms): 565 s on 16 vCPUs (AMD EPYC).", "r²SCAN+rVV10 potentials and edges of a bulk crystal in our DFT code, 2 runs (2 to 8 atoms): 5 s each on 16 vCPUs (AMD EPYC).", "HSE06 band edges of a bulk crystal in our DFT code, 2 runs (2 to 8 atoms): 5 to 7 s each on 16 vCPUs (AMD EPYC).", "r²SCAN+rVV10 relaxation of a slab in our DFT code, 5 runs (80 to 224 atoms): 42 to 1,445 s each on 16 vCPUs (AMD EPYC).", "r²SCAN+rVV10 single point of a slab in our DFT code, 5 runs (80 to 224 atoms): 35 to 289 s each on 16 vCPUs (AMD EPYC, Intel Xeon)."]}